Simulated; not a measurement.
{"reaction": "Ru(cymene)(chd) + CH3 → Ru(cyclo[C(C(CH3)2)CHCHC(CH3)CHCH])(chd) + CH4", "what": "Abstraction in the gas: CH3 takes H from C.", "abbreviations": {"cymene": "p-cymene, C10H14", "chd": "1,3-cyclohexadiene, C6H8"}, "about": "One reaction of two uncharged molecules in the gas. The first is a precursor for atomic layer or chemical vapour deposition, a fragment of one or the product of its earlier exchanges, and the other a co-reactant, etchant, by-product or radical that it may meet. Such reactions run where doses overlap, and are only analogues of those on a surface. The reaction was listed by rule, so the same pair may react faster in another way, and its molecules may never have been made. Each is taken as a monomer, though some, such as BH3 and many of Al's, dimerise. Formulas show which atoms are joined, and no multiple bonds.", "method": {"program": "PySCF 2.15.1, in Gaussian basis sets with density fitting. Elements beyond Kr have scalar-relativistic core potentials, and lighter ones no relativity.", "search": "The learned potential OrbMol-v2 searched each molecule's shapes, conformers and spins. It sought the path from random guesses with the bonds half made, and by drawing the free molecules together, and followed each saddle down on both sides. Isomers of one complex are taken to interconvert freely.", "structures": "The lowest few forms of each molecule and the lowest path's saddles were relaxed in ωB97X-D3(BJ), in def2-TZVP with def2-SVP on C and H. So were that path's intermediates, and the reactants' complex and the deepest one where the potential binds them by over 34 kJ/mol, in one whole spin. That functional also gave the harmonic vibrations (by finite differences), the dipoles, the Mayer bond orders and the Hirshfeld charges, whose free atoms are spherical, spin-restricted Hartree–Fock ones.", "energies": "Single points on those structures in def2-TZVPD, with no counterpoise correction. ωB97M-V is the main method, and each molecule has the spin that is lowest in it. Open shells are unrestricted, and so is a singlet saddle, pair's complex or molecule with a partly filled d shell, where ωB97X-D3(BJ) finds that lower. Those states were tested for stability only in that functional, from which the others start. The d⁰ molecules of Cr, Ru and Os were tested too, unless a doubt says otherwise, but are taken as open shells only where all four functionals prefer that by 8 kJ/mol or more, since exact exchange favours it. Other singlet molecules are restricted and untested. r²SCAN has no exact exchange, and usually puts barriers too low. Spin–orbit coupling is left out, but for the levels of free O, OH and halogen atoms, which are from separate first-order PBE0 runs in our DFT code.", "thermal_terms": "Ideal gases at 1 bar, of rigid rotors with unscaled harmonic vibrations, each in one conformer. The entropy of modes under about 100 cm⁻¹ is damped by Grimme's formula. All the methods share these terms.", "rates": "Transition-state theory from the free reactants over each saddle, with Eckart's tunnelling. That is in series with their meeting, as hard spheres 5 Å across, and with the products' parting, by detailed balance with such a meeting (or for a single product, with its falling apart at kT/h). They're forward rates, in the limit of high pressure, with any complex in a steady state. An error of 10 kJ/mol changes one eightfold at 300 °C. The shared entropies' error can be tenfold too, and isn't in the spread."}, "known_errors": ["Against measurements on small molecules, ωB97M-V missed three of our five marks. Its reaction enthalpies are off by 7 kJ/mol on average (8%) in 27 cases with no transition metal, which passed, and by 20 (24%) in 14 with one, which missed. Its 16 rates of abstraction are off threefold on average, which passed. Its 12 other rates are off twentyfold, and their changes between like cases by 106%, which missed. The worst are its only two of transition metals: Ti(NMe2)4 with NH3 is ten million times too slow, for no known reason, and Fe(CO)4 with H2, which changes spin, 20,000 times too fast. Its 20 activation energies are off by 7 kJ/mol (42%), which missed. In that order CCSD(T), which lacks that Ti case, is off by 6%, 16%, elevenfold, eightfold and 21%. Four more cases have no calculated rate. Nearly all the rates are of silanes and germanes, and none is of Mo, W, Ru, Rh or Ir, nor of an exchange between centres, a silylation, an addition to an oxo or a transfer of O.", "In 47 random cases with a rate, most of them small, a separate search from other random starts gave one over ten times higher in 1 (2%), by 300,000 times, and over ten times lower in 2.", "DFT refines only the potential's lowest saddle for a stage, unless that fails. "], "molecules": {"Ru(cymene)(chd)": {"spin": "singlet", "reacting_bonds": ["C–H 1.10 Å, order 0.92"], "charges_e": ["Ru +0.32", "C -0.03"], "dipole_D": 2.34, "symmetry_number": 1}, "CH3": {"spin": "doublet", "dipole_D": 0.0, "symmetry_number": 6}, "Ru(cyclo[C(C(CH3)2)CHCHC(CH3)CHCH])(chd)": {"spin": "doublet", "charges_e": ["Ru +0.33"], "dipole_D": 1.87, "symmetry_number": 1}, "CH4": {"spin": "singlet", "reacting_bonds": ["C–H 1.10 Å, order 1.00"], "dipole_D": 0.0, "symmetry_number": 12}}, "reaction_enthalpy_at_298_K_kJ_mol": {"ωB97M-V": -68.3, "PW6B95-D3(BJ)": -84.2, "PBE0-D3(BJ)": -77.8, "r²SCAN-D4": -78.7, "range": "15.9 kJ/mol, 21% of their mean size", "signs": "agree"}, "of_which_zero_point_kJ_mol": 2.5, "reaction_entropy_at_298_K_J_mol_K": 3.9, "ωB97M-V_reaction_free_energy_at_1_bar_kJ_mol": {"100 °C": -69.5, "200 °C": -69.4, "300 °C": -69.2, "400 °C": -68.8}, "paths": [{"whole_spin": "doublet", "tries": 224, "path": "The lowest found. A lower one may exist.", "stages": [{"saddle_between": "the reactants' complex and the products' complex, by descents on the potential, whose saddle is like this one", "imaginary_mode_cm-1": "1588i", "enthalpy_over_the_free_reactants_at_298_K_kJ_mol": {"ωB97M-V": 30.5, "PW6B95-D3(BJ)": 19.3, "PBE0-D3(BJ)": 15.4, "r²SCAN-D4": 13.4, "range": "17.1 kJ/mol, 87% of their mean size", "signs": "agree"}, "of_which_zero_point_kJ_mol": -3.4, "entropy_at_298_K_J_mol_K": -140.5, "parting": ["C–H 1.28 Å, order 0.52"], "forming": ["C–H 1.43 Å, order 0.52"], "charge_on_the_first_reactants_atoms_e": 0.02, "spin_on_them": 0.46, "structure_Å": "Ru 0.00 0.00 0.00; C -1.59 1.38 -2.64; H -2.60 1.16 -2.28; H -1.62 2.31 -3.23; H -1.27 0.56 -3.30; C -0.63 1.52 -1.48; C -1.09 1.90 -0.20; H -2.15 2.08 -0.03; C -0.18 1.97 0.90; H -0.57 2.19 1.89; C 1.22 1.73 0.74; C 2.19 1.81 1.88; H 2.92 0.77 1.74; C 3.16 2.98 1.76; H 3.94 2.92 2.53; H 3.64 3.00 0.77; H 2.63 3.94 1.90; C 1.59 1.66 3.26; H 0.92 0.78 3.31; H 1.00 2.55 3.56; H 2.38 1.53 4.01; C 1.67 1.34 -0.56; H 2.72 1.09 -0.71; C 0.76 1.23 -1.64; H 1.12 0.88 -2.61; C 0.29 -1.68 1.26; H 1.06 -1.69 2.03; C 0.56 -2.03 -0.10; H 1.56 -2.34 -0.43; C -0.54 -1.81 -0.99; H -0.31 -1.89 -2.06; C -1.95 -2.26 -0.61; H -2.67 -1.77 -1.28; H -2.06 -3.35 -0.78; C -2.24 -1.90 0.85; H -2.47 -2.80 1.45; H -3.13 -1.25 0.92; C -1.04 -1.17 1.45; H -1.24 -0.71 2.43; C 3.76 -0.38 1.64; H 3.28 -0.97 0.85; H 3.71 -0.84 2.64; H 4.75 0.01 1.38"}], "lowest_complexes_found": [{"what": "the reactants' complex", "enthalpy_over_the_free_reactants_at_298_K_kJ_mol": {"ωB97M-V": -6.5, "PW6B95-D3(BJ)": -6.8, "PBE0-D3(BJ)": -6.3, "r²SCAN-D4": -5.1, "range": "1.7 kJ/mol, of values near zero", "signs": "agree"}, "entropy_at_298_K_J_mol_K": -102.7, "parting": ["C–H 1.10 Å, order 0.92"], "forming": ["C–H 2.78 Å, order 0.03"], "charge_on_the_first_reactants_atoms_e": -0.01, "spin_on_them": 0.03}]}], "rates": {"°C": [100, 200, 300, 400], "log10_rate_constant_cm3_per_molecule_and_s": {"ωB97M-V": [-17.3, -16.6, -16.0, -15.6], "PW6B95-D3(BJ)": [-15.8, -15.4, -15.0, -14.7], "PBE0-D3(BJ)": [-15.3, -15.0, -14.7, -14.4], "r²SCAN-D4": [-15.1, -14.8, -14.5, -14.3], "range": [2.2, 1.8, 1.5, 1.3]}, "ωB97M-V_log10_chance_per_collision": [-8.1, -7.4, -6.9, -6.4], "ωB97M-V_limited_at_300_°C_by": "a saddle", "ωB97M-V_tunnelling_factor_at_the_highest_saddle": [5.6, 2.8, 2.0, 1.7]}, "run_times": ["search over shapes, conformers and spins, with the learned potential OrbMol-v2, 2 runs (38 to 39 atoms): 340 to 399 s each on 16 vCPUs (AMD EPYC).", "ωB97X-D3(BJ) relaxations and vibrations, and single points in four functionals, in PySCF, 2 runs (38 to 39 atoms): 9,993 to 14,735 s each on 16 vCPUs (AMD EPYC).", "search over shapes, conformers and spins, with the learned potential OrbMol-v2, 2 runs (4 to 5 atoms): 9 to 13 s each on 4 vCPUs (AMD EPYC, Intel Xeon).", "ωB97X-D3(BJ) relaxations and vibrations, and single points in four functionals, in PySCF, 2 runs (4 to 5 atoms): 15 to 17 s each on 4 vCPUs (AMD EPYC).", "search for a reaction's path, with the learned potential OrbMol-v2 (43 atoms): 3,381 s on 16 vCPUs (AMD EPYC).", "ωB97X-D3(BJ) saddle search and vibrations, and single points in four functionals, in PySCF (43 atoms): 21,740 s on 16 vCPUs (Intel Xeon).", "ωB97X-D3(BJ) relaxation of a complex, its vibrations, and single points in four functionals, in PySCF (43 atoms): 17,594 s on 16 vCPUs (AMD EPYC).", "search for a reaction's path, with the learned potential OrbMol-v2 (43 atoms): 1,834 s on 32 vCPUs (AMD EPYC)."]}